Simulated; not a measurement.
{"material": "F-43m GaN(110) on R-3m Bi₂Te₃(0001)", "family": "junctions of semiconductors and insulators", "design": {"substrate": "Bi2Te3", "film": "GaN F-43m", "fit": 1}, "method": "One abrupt interface between two stoichiometric slabs in vacuum, at 0 K, with the film strained to the substrate. Indices are on the axes of each space group's standard setting. Each crystal was relaxed beforehand in r²SCAN+rVV10 in VASP. The learned potential PET-MAD ranked its faces and endings, and with D3 chose the arrangement, and but for magnetic metals and some other magnets set the film's thinning and inner displacements and each slab's far face, which DFT holds as they are. r²SCAN+rVV10 in our DFT code (PAW, 480 eV, dipole correction) relaxed up to 6 Å on each side of the interface, and the same atoms of each slab alone, for up to three pairs of endings. The values are those of the pair with the highest work of separation less the cost of its two cuts, which is the potential's less what the bare slabs gain in DFT. Band edges are those of the unstrained bulk crystals in HSE06, plus any spin–orbit shift, lined up by the atoms' potentials in each slab's middle, and followed to the interface along any field there. The spin–orbit shifts of Bi₂Te₃ are HSE06's own, on that build. They're how far the whole zone's edges move, against the mean potential, when the coupling is turned on. The spin–orbit shifts of GaN are from r²SCAN in VASP.", "check_against_measurements": {"summary": "The valence offsets were compared with published measurements on 103 pairs, whatever face was measured, and the conduction offsets on 40, many of them derived from measured gaps. They were 0.91 and 0.93 eV off (root mean square). Half of the valence offsets were within 0.38 eV, but 19 missed by over 1 eV, and the worst by 3.9 eV. Sorted afterwards, those with a face that is said to be made neutral by a partly filled plane, or with a warning of a field, did no better than predicting no change, and those with a gap of over 6 eV were about 1.2 eV off. The work and the dipole are unchecked. About a fifth of the library was added after this comparison: most of its magnets, ordered alloys and semimetals, every crystal of over 24 atoms, and those with Pr, Nd or a noble gas.", "properties": {"valence offset": {"bar": "missed, with a mean error in a change of 0.92 eV, against a bar of 0.35 and 1.76 for predicting no change", "least_change_taken_as_resolved": "0.95 eV"}, "conduction offset": {"bar": "missed, with a mean error in a change of 0.70 eV, against a bar of 0.35 and 1.42 for predicting no change", "least_change_taken_as_resolved": "0.95 eV"}}}, "known_limit": "Our DFT code often warns that a k-mesh, which is shifted off Γ, lacks the crystal's symmetry. For 107 bulk crystals with that warning, the HSE06 gaps were within 0.1 eV of VASP's. Its effect on the slabs is untested.", "warnings": ["Nothing tests how far the two crystals would react in time, or whether this interface could be grown. Other faces, endings or oxygen contents can give very different values."], "caution": "Some of these results are doubtful; see the notes after them.", "substrate": {"formula": "Bi2Te3", "space_group": "R-3m", "lattice_lengths_A": [4.393, 4.393, 31.582], "face": "(0001)", "cells_in_the_ending": 1, "outer_planes_before_relaxing": "Te, Bi at 1.7 Å", "on_the_relaxed_bare_face": "each element's outermost atom lies at a depth of 0.0 Å for Te and 1.7 Å for Bi", "hse06_gap_eV": 0.08, "r2scan_rvv10_gap_without_spin_orbit_coupling_eV": 0.72, "spin_orbit_coupling_included": true, "bare_ionisation_energy_eV": 5.3, "bare_electron_affinity_eV": 5.21}, "film": {"formula": "GaN", "space_group": "F-43m", "lattice_lengths_A": [4.497, 4.497, 4.497], "face": "(110)", "cells_in_the_ending": 1, "outer_planes_before_relaxing": "GaN, GaN at 1.6 Å", "on_the_relaxed_bare_face": "each element's outermost atom lies at a depth of 0.0 Å for N and 0.2 Å for Ga", "note": "The lattice lengths are the unstrained crystal's, and the bare levels the strained film's.", "hse06_gap_eV": 3.0, "r2scan_rvv10_gap_without_spin_orbit_coupling_eV": 2.14, "spin_orbit_coupling_included": true, "bare_ionisation_energy_eV": 6.64, "bare_electron_affinity_eV": 3.64}, "fit": "5 cells of GaN(110) on 4 of Bi₂Te₃(0001), with [001] along [1-210], in 66.9 Å² and 180 atoms; the film is strained by −2.3% and −4.3% in the plane and +1.8% along its normal", "values": {"valence_offset_eV": -0.9, "conduction_offset_eV": 2.02, "work_of_separation_J_per_m2": 0.36, "shortest_distance_across_A": 2.98, "interface_dipole_eV": 0.44, "alignment": "straddling (type I), with the lower conduction edge in Bi₂Te₃ and the higher valence edge in Bi₂Te₃"}, "standard_errors": {}, "definitions": {"valence_offset_eV": "The film's valence edge less the substrate's.", "conduction_offset_eV": "The film's conduction edge less the substrate's.", "work_of_separation_J_per_m2": "The energy to part the interface into two relaxed slabs, with the film still strained.", "shortest_distance_across_A": "The shortest distance between an atom of the substrate and one of the film.", "interface_dipole_eV": "How far joining raises the film's levels against the substrate's, from where a common vacuum level puts them."}, "search": ["the learned potential PET-MAD, with D3's dispersion, relaxed 32 placings, and has a work of separation of 0.38 J/m² for this one", "Bi₂Te₃ ends, before relaxing and in one cell of its face, in Te, Bi at 1.7 Å", "GaN ends, before relaxing and in one cell of its face, in GaN, GaN at 1.6 Å"], "other_endings": [], "bonding": "shortest distance across 2.98 Å (N–Te, the film's atom first); contacts within 1.17 times their covalent radii and 0.7 Å of both atoms' shortest: none", "structure": {"cell_A": [[4.393, 0.0, 0.0], [0.0, 15.218, 0.0], [0.0, 0.0, 64.0]], "symbols": "Te Bi Te Bi Te Te Bi Te Bi Te Te Bi Te Bi Te Te Bi Te Bi Te Te Bi Te Bi Te Te Bi Te Bi Te Te Bi Te Bi Te Te Bi Te Bi Te Te Bi Te Bi Te Te Bi Te Bi Te Te Bi Te Bi Te Te Bi Te Bi Te Ga N Ga N Ga N Ga N Ga N Ga N Ga N Ga N Ga N Ga N Ga N Ga N Ga N Ga N Ga N Ga N Ga N Ga N Ga N Ga N Ga N Ga N Ga N Ga N Ga N Ga N Ga N Ga N Ga N Ga N Ga N Ga N Ga N Ga N Ga N Ga N Ga N Ga N Ga N Ga N Ga N Ga N Ga N Ga N Ga N Ga N Ga N Ga N Ga N Ga N Ga N Ga N Ga N Ga N Ga N Ga N Ga N Ga N Ga N Ga N", "substrate_atoms": 60, "positions_from_the_learned_potential_A": [[0.01, 0.0, 7.4], [2.2, 1.27, 9.1], [0.0, 2.54, 11.17], [0.0, 0.0, 13.21], [2.2, 1.27, 14.92], [0.0, 2.54, 17.94], [2.2, 3.8, 19.66], [2.2, 1.27, 21.69], [0.0, 2.54, 23.73], [2.2, 3.8, 25.45], [2.2, 1.27, 28.46], [4.39, 2.54, 30.18], [0.03, 0.0, 32.31], [2.14, 1.32, 34.36], [0.05, 2.63, 36.11], [2.2, 3.81, 7.4], [0.01, 5.08, 9.1], [2.2, 6.34, 11.17], [2.2, 3.8, 13.21], [4.39, 5.07, 14.92], [2.2, 6.34, 17.94], [4.39, 7.61, 19.66], [4.39, 5.07, 21.69], [2.2, 6.34, 23.73], [4.39, 7.61, 25.45], [0.0, 5.07, 28.46], [2.2, 6.34, 30.18], [2.16, 3.78, 32.2], [0.02, 5.04, 34.21], [2.13, 6.33, 35.87], [0.01, 7.61, 7.4], [2.2, 8.88, 9.1], [0.0, 10.15, 11.17], [0.0, 7.61, 13.21], [2.2, 8.88, 14.92], [0.0, 10.15, 17.94], [2.2, 11.41, 19.66], [2.2, 8.88, 21.69], [0.0, 10.15, 23.73], [2.2, 11.41, 25.45], [2.2, 8.88, 28.46], [4.39, 10.15, 30.18], [0.04, 7.63, 32.23], [2.14, 8.9, 34.37], [0.04, 10.09, 36.16], [2.2, 11.42, 7.4], [0.01, 12.69, 9.1], [2.2, 13.95, 11.17], [2.2, 11.41, 13.21], [4.39, 12.68, 14.92], [2.2, 13.95, 17.94], [4.39, 15.22, 19.66], [4.39, 12.68, 21.69], [2.2, 13.95, 23.73], [4.39, 15.22, 25.45], [0.0, 12.68, 28.46], [2.2, 13.95, 30.18], [2.16, 11.42, 32.17], [0.02, 12.65, 34.21], [2.15, 13.92, 35.88], [3.79, 7.87, 56.35], [0.36, 9.39, 56.6], [1.4, 6.35, 54.97], [2.53, 7.87, 54.92], [3.6, 7.87, 53.3], [0.35, 6.35, 53.32], [1.39, 6.35, 51.7], [2.53, 7.87, 51.7], [3.59, 7.87, 50.08], [0.34, 6.35, 50.08], [1.39, 9.39, 48.47], [2.53, 7.87, 48.47], [3.59, 7.87, 46.85], [0.34, 9.39, 46.85], [1.39, 6.35, 45.23], [2.53, 7.87, 45.23], [3.58, 7.87, 43.61], [0.34, 6.35, 43.62], [1.39, 6.35, 42.01], [2.54, 7.87, 41.99], [3.59, 7.88, 40.34], [0.32, 6.35, 40.38], [1.57, 6.34, 38.94], [2.54, 7.88, 38.73], [3.79, 10.91, 56.35], [0.36, 12.43, 56.6], [1.4, 9.39, 54.97], [2.53, 10.91, 54.92], [3.6, 10.91, 53.3], [0.35, 9.39, 53.32], [1.39, 9.39, 51.7], [2.53, 10.91, 51.7], [3.59, 10.91, 50.08], [0.34, 9.39, 50.08], [1.39, 12.44, 48.47], [2.53, 10.91, 48.47], [3.59, 10.91, 46.85], [0.34, 12.44, 46.85], [1.39, 9.39, 45.23], [2.53, 10.91, 45.23], [3.59, 10.9, 43.62], [0.34, 9.39, 43.61], [1.39, 9.39, 41.99], [2.54, 10.91, 42.0], [3.59, 10.9, 40.35], [0.34, 9.39, 40.36], [1.52, 9.4, 38.83], [2.55, 10.92, 38.72], [3.79, 13.96, 56.35], [0.36, 0.26, 56.6], [1.4, 12.43, 54.97], [2.53, 13.96, 54.92], [3.6, 13.96, 53.3], [0.35, 12.44, 53.32], [1.39, 12.44, 51.7], [2.53, 13.96, 51.7], [3.59, 13.96, 50.08], [0.34, 12.44, 50.08], [1.39, 0.26, 48.47], [2.53, 13.96, 48.47], [3.59, 13.96, 46.85], [0.34, 0.26, 46.85], [1.39, 12.44, 45.23], [2.53, 13.96, 45.23], [3.59, 13.96, 43.64], [0.33, 12.43, 43.63], [1.4, 12.42, 42.05], [2.53, 13.95, 42.04], [3.61, 13.95, 40.43], [0.32, 12.42, 40.42], [1.59, 12.43, 39.01], [2.56, 13.95, 38.83], [3.79, 1.78, 56.35], [0.36, 3.3, 56.6], [1.4, 0.26, 54.97], [2.53, 1.78, 54.92], [3.6, 1.78, 53.3], [0.35, 0.26, 53.32], [1.39, 0.26, 51.7], [2.53, 1.78, 51.7], [3.59, 1.78, 50.08], [0.34, 0.26, 50.08], [1.39, 3.3, 48.47], [2.53, 1.78, 48.47], [3.59, 1.78, 46.85], [0.34, 3.3, 46.85], [1.39, 0.26, 45.23], [2.53, 1.78, 45.23], [3.59, 1.79, 43.62], [0.33, 0.27, 43.63], [1.4, 0.27, 42.05], [2.54, 1.79, 42.0], [3.59, 1.79, 40.36], [0.32, 0.27, 40.43], [1.59, 0.26, 39.02], [2.55, 1.77, 38.73], [3.79, 4.82, 56.35], [0.36, 6.35, 56.6], [1.4, 3.3, 54.97], [2.53, 4.82, 54.92], [3.6, 4.83, 53.3], [0.35, 3.3, 53.32], [1.39, 3.3, 51.7], [2.53, 4.83, 51.7], [3.59, 4.83, 50.08], [0.34, 3.3, 50.08], [1.39, 6.35, 48.47], [2.53, 4.83, 48.47], [3.59, 4.83, 46.85], [0.34, 6.35, 46.85], [1.39, 3.3, 45.23], [2.53, 4.83, 45.23], [3.59, 4.83, 43.61], [0.34, 3.31, 43.61], [1.39, 3.31, 42.0], [2.54, 4.83, 41.99], [3.59, 4.81, 40.34], [0.34, 3.3, 40.37], [1.53, 3.29, 38.85], [2.54, 4.81, 38.73]], "relaxed_positions_A": [[0.01, 0.0, 7.4], [2.2, 1.27, 9.1], [0.0, 2.54, 11.17], [0.0, 0.0, 13.21], [2.2, 1.27, 14.92], [0.0, 2.54, 17.94], [2.2, 3.8, 19.66], [2.2, 1.27, 21.69], [0.0, 2.54, 23.73], [2.2, 3.8, 25.45], [2.2, 1.27, 28.46], [4.39, 2.54, 30.18], [0.02, 0.01, 32.3], [2.13, 1.32, 34.34], [0.02, 2.62, 36.1], [2.2, 3.81, 7.4], [0.01, 5.08, 9.1], [2.2, 6.34, 11.17], [2.2, 3.8, 13.21], [4.39, 5.07, 14.92], [2.2, 6.34, 17.94], [4.39, 7.61, 19.66], [4.39, 5.07, 21.69], [2.2, 6.34, 23.73], [4.39, 7.61, 25.45], [0.0, 5.07, 28.46], [2.2, 6.34, 30.18], [2.17, 3.78, 32.2], [0.03, 5.05, 34.2], [2.16, 6.33, 35.88], [0.01, 7.61, 7.4], [2.2, 8.88, 9.1], [0.0, 10.15, 11.17], [0.0, 7.61, 13.21], [2.2, 8.88, 14.92], [0.0, 10.15, 17.94], [2.2, 11.41, 19.66], [2.2, 8.88, 21.69], [0.0, 10.15, 23.73], [2.2, 11.41, 25.45], [2.2, 8.88, 28.46], [4.39, 10.15, 30.18], [0.04, 7.63, 32.22], [2.14, 8.9, 34.35], [0.02, 10.09, 36.13], [2.2, 11.42, 7.4], [0.01, 12.69, 9.1], [2.2, 13.95, 11.17], [2.2, 11.41, 13.21], [4.39, 12.68, 14.92], [2.2, 13.95, 17.94], [4.39, 15.22, 19.66], [4.39, 12.68, 21.69], [2.2, 13.95, 23.73], [4.39, 15.22, 25.45], [0.0, 12.68, 28.46], [2.2, 13.95, 30.18], [2.17, 11.41, 32.17], [0.03, 12.67, 34.19], [2.17, 13.94, 35.87], [3.79, 7.87, 56.37], [0.36, 9.39, 56.62], [1.4, 6.34, 54.99], [2.53, 7.87, 54.94], [3.6, 7.87, 53.32], [0.35, 6.35, 53.34], [1.39, 6.35, 51.72], [2.53, 7.87, 51.72], [3.59, 7.87, 50.1], [0.34, 6.35, 50.1], [1.39, 9.39, 48.49], [2.53, 7.87, 48.48], [3.59, 7.87, 46.87], [0.34, 9.39, 46.87], [1.39, 6.35, 45.25], [2.53, 7.87, 45.25], [3.58, 7.87, 43.62], [0.34, 6.35, 43.63], [1.39, 6.35, 42.02], [2.54, 7.87, 42.0], [3.58, 7.88, 40.35], [0.32, 6.35, 40.39], [1.57, 6.35, 38.94], [2.55, 7.88, 38.73], [3.79, 10.91, 56.37], [0.36, 12.43, 56.62], [1.4, 9.39, 54.99], [2.53, 10.91, 54.94], [3.6, 10.91, 53.32], [0.35, 9.39, 53.34], [1.39, 9.39, 51.72], [2.53, 10.91, 51.72], [3.59, 10.91, 50.1], [0.34, 9.39, 50.1], [1.39, 12.43, 48.49], [2.53, 10.91, 48.48], [3.59, 10.91, 46.87], [0.34, 12.43, 46.87], [1.39, 9.39, 45.25], [2.53, 10.91, 45.25], [3.58, 10.9, 43.63], [0.34, 9.39, 43.63], [1.39, 9.39, 42.01], [2.54, 10.91, 42.01], [3.59, 10.9, 40.36], [0.34, 9.39, 40.37], [1.53, 9.4, 38.86], [2.56, 10.92, 38.72], [3.79, 13.95, 56.37], [0.36, 0.26, 56.62], [1.4, 12.43, 54.99], [2.53, 13.95, 54.94], [3.6, 13.96, 53.32], [0.35, 12.43, 53.34], [1.39, 12.43, 51.72], [2.53, 13.96, 51.72], [3.59, 13.96, 50.1], [0.34, 12.43, 50.1], [1.39, 0.26, 48.49], [2.53, 13.96, 48.48], [3.59, 13.96, 46.87], [0.34, 0.26, 46.87], [1.39, 12.43, 45.25], [2.53, 13.96, 45.25], [3.59, 13.95, 43.65], [0.33, 12.43, 43.64], [1.4, 12.42, 42.05], [2.53, 13.95, 42.05], [3.61, 13.95, 40.43], [0.33, 12.43, 40.43], [1.59, 12.43, 39.01], [2.57, 13.96, 38.82], [3.79, 1.78, 56.37], [0.36, 3.3, 56.62], [1.4, 0.26, 54.99], [2.53, 1.78, 54.94], [3.6, 1.78, 53.32], [0.35, 0.26, 53.34], [1.39, 0.26, 51.72], [2.53, 1.78, 51.72], [3.59, 1.78, 50.1], [0.34, 0.26, 50.1], [1.39, 3.3, 48.49], [2.53, 1.78, 48.48], [3.59, 1.78, 46.87], [0.34, 3.3, 46.87], [1.39, 0.26, 45.25], [2.53, 1.78, 45.25], [3.58, 1.79, 43.63], [0.33, 0.26, 43.65], [1.4, 0.27, 42.06], [2.54, 1.79, 42.02], [3.59, 1.79, 40.37], [0.33, 0.27, 40.44], [1.58, 0.26, 39.01], [2.56, 1.77, 38.73], [3.79, 4.82, 56.37], [0.36, 6.34, 56.62], [1.4, 3.3, 54.99], [2.53, 4.82, 54.94], [3.6, 4.82, 53.32], [0.35, 3.3, 53.34], [1.39, 3.3, 51.72], [2.53, 4.82, 51.72], [3.59, 4.82, 50.1], [0.34, 3.3, 50.1], [1.39, 6.35, 48.49], [2.53, 4.82, 48.48], [3.59, 4.82, 46.87], [0.34, 6.35, 46.87], [1.39, 3.3, 45.25], [2.53, 4.82, 45.25], [3.58, 4.83, 43.63], [0.34, 3.31, 43.63], [1.39, 3.31, 42.02], [2.54, 4.83, 42.0], [3.58, 4.82, 40.35], [0.33, 3.3, 40.38], [1.54, 3.29, 38.88], [2.55, 4.81, 38.73]], "largest_force_eV_per_A": 0.028}, "notes_on_the_results": {"warnings": ["Spin–orbit coupling may close or invert Bi₂Te₃'s gap, so its edges may be out by a few tenths of an eV.", "The comparison with measurements had no search of the whole zone, and took every spin–orbit shift from r²SCAN, so it doesn't test how the edges of Bi₂Te₃ are found here."]}, "run_times": ["structure search with the learned potential PET-MAD and D3 (180 atoms): 324 s on 16 vCPUs (AMD EPYC).", "r²SCAN+rVV10 potentials and edges of a bulk crystal in our DFT code, 2 runs (2 to 5 atoms): 6 to 7 s each on 16 vCPUs (AMD EPYC).", "HSE06 band edges of a bulk crystal in our DFT code, 2 runs (2 to 5 atoms): 4 to 10 s each on 16 vCPUs (AMD EPYC).", "r²SCAN+rVV10 relaxation of a slab in our DFT code, 3 runs (60 to 180 atoms): 28 to 972 s each on 16 vCPUs (AMD EPYC, Intel Xeon).", "r²SCAN+rVV10 single point of a slab in our DFT code, 3 runs (60 to 180 atoms): 54 to 491 s each on 16 vCPUs (AMD EPYC, Intel Xeon).", "HSE06 band edges of Bi₂Te₃, at listed points and over the zone, in our DFT code (5 atoms): 14 s on 16 vCPUs (AMD EPYC).", "HSE06 band edges of Bi₂Te₃ over the zone, without and with spin–orbit coupling, each started from r²SCAN, in our DFT code (5 atoms): 174 s on 16 vCPUs (Intel Xeon).", "HSE06 band edges of GaN, at listed points and over the zone, in our DFT code (2 atoms): 10 s on 16 vCPUs (Intel Xeon)."]}